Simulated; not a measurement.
{"material": "amorphous Si₅₇Ta₄₃ oxynitride with 11% N", "family": "silicate, aluminate and oxynitride glasses", "design": {"Al": 0, "Mg": 0, "Sr": 0, "La": 0, "Y": 0, "Sc": 0, "Ta": 43, "Ti": 0, "nitrogen": 11}, "nominal_atomic_percent": {"Si": 18.39, "Ta": 13.87, "O": 60.29, "N": 7.45}, "method": "One small cell of this glass, which a learned potential quenched from the melt. r²SCAN in the DFT code relaxed the atoms without spin, in a cell whose volume the potential had set, and HSE06 was run on the result. A gap lies between a cell's highest filled and lowest empty levels at Γ, so tail and defect states count. The formation energy is from the elements' crystals and O₂ and N₂ molecules, with no correction. The quench is many orders of magnitude faster than any real melt's, and the glass has no hydrogen or pores, so a deposited film may be denser or lighter. This composition may crystallise, unmix or lose nitrogen when it is really melted.", "check_against_measurements": "None of these values has been checked against measurements.", "atoms_in_the_cell": {"N": 6, "O": 51, "Si": 15, "Ta": 12}, "shows_crystalline_order": false, "formation_energy_ev_per_atom": -2.691, "r2scan_gap_ev": 3.127, "hse06_gap_ev": 4.041, "relaxation": {"converged": true, "steps": 10, "energy_change_ev": -0.245, "largest_force_left_ev_per_angstrom": 0.025}, "structure_from_the_learned_potential": {"cubic_cell_side_angstrom": 10.901, "positions_angstrom": {"N": [[1.626, 1.717, 3.489], [4.005, 3.3, 5.654], [5.222, 2.826, 10.001], [2.582, 1.162, 5.799], [9.079, 6.701, 10.624], [8.216, 6.671, 3.784]], "O": [[2.635, 6.131, 3.953], [4.401, 6.546, 2.123], [5.671, 0.712, 0.842], [6.459, 5.008, 7.769], [6.68, 0.591, 9.294], [3.288, 4.648, 0.321], [9.28, 8.279, 2.286], [5.956, 5.306, 4.477], [10.746, 0.895, 5.808], [3.087, 8.369, 5.51], [0.428, 5.782, 9.263], [2.398, 8.831, 2.493], [9.132, 9.436, 10.147], [5.117, 1.236, 7.278], [3.95, 8.242, 0.206], [9.002, 4.959, 8.447], [9.413, 0.383, 3.72], [9.113, 8.976, 5.058], [7.889, 2.177, 2.532], [7.664, 2.389, 10.83], [7.803, 2.776, 7.529], [3.243, 3.821, 8.179], [3.906, 6.006, 6.422], [1.159, 10.009, 4.546], [3.749, 3.816, 3.176], [8.616, 10.781, 7.466], [1.446, 8.213, 9.679], [1.373, 4.148, 2.217], [1.753, 7.21, 7.383], [1.742, 2.006, 0.663], [5.014, 9.317, 2.256], [9.94, 4.057, 10.723], [0.102, 0.516, 10.134], [8.2, 4.9, 5.889], [2.555, 10.544, 10.81], [6.541, 7.55, 1.078], [7.328, 0.689, 5.558], [0.305, 9.487, 0.938], [7.425, 7.851, 8.803], [0.078, 7.449, 4.134], [7.081, 10.626, 2.8], [6.743, 7.085, 6.179], [4.465, 8.044, 7.758], [2.33, 1.414, 8.871], [4.668, 0.852, 3.309], [10.107, 7.825, 8.314], [9.092, 0.249, 1.117], [1.699, 6.82, 1.144], [10.368, 2.512, 1.954], [8.116, 4.921, 1.653], [5.103, 6.074, 9.495]], "Si": [[1.189, 0.719, 4.89], [7.921, 4.397, 7.41], [3.261, 7.448, 6.828], [10.113, 10.371, 0.139], [4.959, 7.912, 1.422], [7.324, 6.021, 5.056], [1.693, 0.932, 10.314], [0.717, 7.253, 8.632], [8.383, 0.622, 2.526], [9.401, 7.869, 3.89], [9.838, 5.358, 9.797], [8.933, 8.0, 9.47], [1.072, 2.548, 2.062], [5.574, 10.831, 2.264], [6.248, 1.611, 10.505]], "Ta": [[7.078, 1.057, 7.479], [6.022, 6.92, 7.981], [4.286, 4.348, 9.661], [2.069, 8.763, 0.483], [3.506, 2.088, 4.152], [9.085, 10.806, 5.558], [3.424, 2.027, 7.336], [1.795, 8.285, 4.11], [2.689, 5.501, 1.933], [8.783, 3.226, 1.164], [4.133, 5.007, 4.775], [8.185, 6.843, 1.588]]}}, "structure_relaxed_by_dft": {"cubic_cell_side_angstrom": 10.901, "positions_angstrom": {"N": [[1.627, 1.723, 3.463], [3.956, 3.322, 5.664], [5.124, 2.841, 9.993], [2.592, 1.163, 5.766], [9.087, 6.655, 10.618], [8.193, 6.66, 3.768]], "O": [[2.579, 6.148, 3.979], [4.372, 6.555, 2.205], [5.673, 0.73, 0.832], [6.582, 5.022, 7.81], [6.699, 0.695, 9.284], [3.232, 4.739, 0.337], [9.188, 8.294, 2.281], [5.971, 5.218, 4.492], [10.735, 0.945, 5.765], [3.008, 8.37, 5.544], [0.501, 5.738, 9.352], [2.456, 8.856, 2.543], [9.175, 9.397, 10.145], [5.148, 1.286, 7.224], [3.907, 8.188, 0.252], [9.141, 4.936, 8.399], [9.443, 0.309, 3.659], [9.007, 8.997, 5.062], [7.89, 2.145, 2.533], [7.576, 2.518, 10.846], [7.887, 2.781, 7.539], [3.163, 3.8, 8.148], [3.973, 6.053, 6.367], [1.137, 10.015, 4.543], [3.724, 3.815, 3.173], [8.593, 10.789, 7.436], [1.421, 8.195, 9.79], [1.34, 4.136, 2.189], [1.843, 7.158, 7.504], [1.752, 2.029, 0.618], [5.025, 9.321, 2.236], [9.927, 4.02, 10.748], [0.122, 0.493, 10.127], [8.265, 4.848, 5.856], [2.551, 10.548, 10.848], [6.513, 7.504, 1.094], [7.433, 0.843, 5.501], [0.303, 9.532, 1.001], [7.473, 7.837, 8.785], [0.017, 7.517, 4.128], [7.085, 10.599, 2.785], [6.783, 7.014, 6.172], [4.522, 8.073, 7.717], [2.381, 1.356, 8.853], [4.678, 0.871, 3.278], [10.167, 7.76, 8.336], [9.041, 0.275, 1.044], [1.586, 6.852, 1.282], [10.357, 2.444, 1.925], [8.122, 4.92, 1.712], [5.051, 6.015, 9.378]], "Si": [[1.19, 0.725, 4.866], [8.006, 4.405, 7.398], [3.296, 7.461, 6.846], [10.121, 10.37, 0.143], [4.927, 7.885, 1.463], [7.345, 5.948, 5.039], [1.705, 0.928, 10.294], [0.769, 7.205, 8.716], [8.39, 0.602, 2.499], [9.334, 7.9, 3.893], [9.887, 5.304, 9.805], [8.976, 7.961, 9.462], [1.052, 2.543, 2.014], [5.582, 10.839, 2.251], [6.209, 1.668, 10.505]], "Ta": [[7.116, 1.101, 7.465], [6.061, 6.901, 7.964], [4.161, 4.348, 9.66], [2.065, 8.806, 0.554], [3.492, 2.104, 4.113], [9.102, 10.838, 5.522], [3.435, 2.044, 7.314], [1.764, 8.263, 4.113], [2.618, 5.53, 1.96], [8.759, 3.233, 1.197], [4.133, 5.0, 4.762], [8.173, 6.831, 1.57]]}}, "run_times": ["a learned potential's quench at 7 K/ps in LAMMPS, 4 melts to a run, 4 runs (403 atoms): 3,214 to 3,828 s each on 4 vCPUs (AMD EPYC).", "a learned potential's quench of 6 small cells in LAMMPS (84 atoms): 272 s on 4 vCPUs (AMD EPYC).", "r²SCAN relaxation, 6 runs (77 to 84 atoms): 51 to 105 s each on 16 vCPUs (Intel Xeon).", "r²SCAN single point, 6 runs (77 to 84 atoms): 8 to 19 s each on 16 vCPUs (Intel Xeon).", "HSE06 single point, 6 runs (77 to 84 atoms): 23 to 43 s each on 16 vCPUs (Intel Xeon)."]}